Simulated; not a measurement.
{"series": "Adsorption of SnCl4 on α-Al₂O₃(0001)", "what_changes": "how the surface is ended", "about": "These values are gathered from the members' own records, and the series may have further members that aren't given here. A pair of members is compared in the methods that have both. The methods disagree on it if two put it in opposite orders, each by more than any stated margin, and it's otherwise too close to tell if one is within that margin. Signs are counted likewise. A percentage is null where the mean size is within the margin. Agreement between methods doesn't show that they're right.", "quantities": [{"quantity": "adsorption energy, in eV", "methods_and_checks": ["Plane-wave PAW DFT, with one adsorbate in a periodic slab's cell. A learned potential proposed the poses, r²SCAN+rVV10 relaxed the best, and the other functionals took its lowest structure, which they relaxed again on metals and left as it was elsewhere, so another form may be lower in them. Each value is for the lowest structure found in which the adsorbate stays whole, counted from the clean slab and the free adsorbate, and is negative for binding. A member that reacted in every start, or in effect in its lowest structure, is missing. Reactions weren't searched for and no barrier was calculated, so a member with no remark on a lower product may be only metastable too. Members can also differ in their cell, as each one's coverage shows, and unlike surfaces in their slab's thickness and in how fully they're ended."], "members": [{"member": "bare α-Al₂O₃(0001)", "note": "0.7 per nm²; Cl bonded to the surface's Al at 2.23 Å, with 1 Sn–Cl bond much stretched; the search also met a lower product of a reaction, at -4.16 eV in r²SCAN+rVV10; its class is unchecked against measurements; its own record has a doubt", "r²SCAN+rVV10": -2.45, "rev-vdW-DF2": -2.16, "RPBE-D3": -2.02, "HSE06-D3": -2.53, "ωB97M-V": -2.33}, {"member": "fluorinated α-Al₂O₃(0001), with 15.3 bridging F per nm²", "note": "0.7 per nm²; no bond to the surface; its class is unchecked against measurements", "r²SCAN+rVV10": -0.36, "rev-vdW-DF2": -0.3, "RPBE-D3": -0.36, "HSE06-D3": -0.51, "ωB97M-V": -0.39}, {"member": "hydroxylated α-Al₂O₃(0001), with 15.3 bridging OH per nm²", "note": "0.7 per nm²; Sn bonded to the surface's O at 2.19 Å, hydrogen-bonded; its class is unchecked against measurements", "r²SCAN+rVV10": -1.42, "rev-vdW-DF2": -1.21, "RPBE-D3": -1.01, "HSE06-D3": -1.51, "ωB97M-V": -1.34}], "agreement": {"margin": 0.05, "all methods": {"on_each_member's_sign": {"agree": 3, "disagree": 0}, "on_each_pair's_order": {"agree": 3, "disagree": 0}}, "rev-vdW-DF2 against r²SCAN+rVV10": {"on_each_member's_sign": {"agree": 3, "disagree": 0}, "on_each_pair's_order": {"agree": 3, "disagree": 0}, "mean_difference": 0.187, "mean_absolute_difference_as_percent_of_the_mean_size": 13.2, "mean_absolute_difference_in_changes_between_members_as_percent_of_their_mean_size": 11.0}, "RPBE-D3 against r²SCAN+rVV10": {"on_each_member's_sign": {"agree": 3, "disagree": 0}, "on_each_pair's_order": {"agree": 3, "disagree": 0}, "mean_difference": 0.28, "mean_absolute_difference_as_percent_of_the_mean_size": 19.9, "mean_absolute_difference_in_changes_between_members_as_percent_of_their_mean_size": 20.6}, "HSE06-D3 against r²SCAN+rVV10": {"on_each_member's_sign": {"agree": 3, "disagree": 0}, "on_each_pair's_order": {"agree": 3, "disagree": 0}, "mean_difference": -0.107, "mean_absolute_difference_as_percent_of_the_mean_size": 7.6, "mean_absolute_difference_in_changes_between_members_as_percent_of_their_mean_size": 3.3}, "ωB97M-V against r²SCAN+rVV10": {"on_each_member's_sign": {"agree": 3, "disagree": 0}, "on_each_pair's_order": {"agree": 3, "disagree": 0}, "mean_difference": 0.0567, "mean_absolute_difference_as_percent_of_the_mean_size": 5.4, "mean_absolute_difference_in_changes_between_members_as_percent_of_their_mean_size": 7.2}}}]}